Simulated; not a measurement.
{"formula": "Li6WAs4", "space_group": "P6_3mc", "property": "orbital make-up of the electronic states", "method": {"name": "r²SCAN, with Löwdin's projections of the states", "program": "our DFT code", "known_error": "In our tests on 61 crystals, our DFT code and VASP agreed within 0.05 eV on a centre and 1 point on a share nine times in ten, but another choice of orbitals often changes a share by 10 to 60% of itself, and typically moves a centre by 0.1 eV, or by 0.3 for an early metal's d and 0.7 for a metal's p."}, "notes": ["Our DFT code projects the states on free atoms' orbitals, made orthogonal by Löwdin's method, and our own script averages over energy, so counts and shares are approximate.", "A shell's centre is the mean energy of the middle 80% of its filled states, over all its element's atoms, and its marks are the means around their 10% and 90% points. Its count includes its share of the bonds, so a formally empty shell has one too.", "Energies are from the valence-band top, and states are counted down to −17 eV. A shell may have gaps between its marks, so its centre is a mean and needn't be a level. Weight in a distant band can pull a mark far out, and the centre too.", "The shares of the highest filled and the lowest empty state are means over any states that are degenerate with them. Those within 0.3 eV can differ, since a flatter band nearby can outweigh that state.", "The rest of the states lies in shells that aren't named, such as most elements' outer s, or in no orbital, as between the atoms. Most metals' empty p shells aren't projected on, so their neighbours' counts and shares take in part of that weight.", "These states are calculated without spin–orbit coupling, which would split W 5d.", "The remaining notes are on the crystal's structure and ground state.", "The gap in r²SCAN is typically 20 to 30% too narrow, by our tests."], "values": {"filled_shells": {"W 5d": {"electrons_per_atom": 5.0, "centre_eV": -2.73, "lower_mark_eV": null, "upper_mark_eV": -1.7}, "As 4s": {"electrons_per_atom": 1.7, "centre_eV": -10.15, "lower_mark_eV": -10.9, "upper_mark_eV": -8.0}, "As 4p": {"electrons_per_atom": 4.2, "centre_eV": -2.02, "lower_mark_eV": -3.5, "upper_mark_eV": -0.5}}, "shares_within_0.3_eV_of_the_valence_band_top_percent": {"As 4p": 94, "W 5d": 2, "the rest": 4}, "shares_within_0.3_eV_of_the_conduction_band_bottom_percent": {"W 5d": 50, "As 4p": 32, "As 4s": 1, "the rest": 16}, "shares_of_the_highest_filled_state_percent": {"As 4p": 98, "the rest": 2}, "shares_of_the_lowest_empty_state_percent": {"W 5d": 52, "As 4p": 29, "As 4s": 1, "the rest": 18}}, "structure": {"cell": {"a": 8.537, "c": 6.687}, "sites": [["Li", "6c", 0.1575, 0.8425, 0], ["Li", "6c", 0.466, 0.534, 0.3471], ["W", "2b", "1/3", "2/3", 0.7187], ["As", "2b", "1/3", "2/3", 0.0761], ["As", "6c", 0.1808, 0.8192, 0.6085]], "relaxed_in": "r²SCAN", "starting_structure": "a guess, made by putting other elements into another crystal's structure, and relaxing or resizing it with learned potentials"}, "ground_state": {"method": "r²SCAN", "program": "our DFT code", "energy_above_hull_meV_per_atom": 0, "magnetic_order": "none"}, "notes_on_the_results": {"notes": ["Part of W 5d lies far down, among the s bands, which pull its lower mark down to −6.0 eV, so that isn't given as a value."]}, "run_times": {"this_property": ["Our DFT code, r²SCAN single point with density of states (22 atoms, 4×4×4 k-mesh, 576-point k-mesh for the density of states): 35 s on 16 vCPUs (Intel Xeon)."]}}